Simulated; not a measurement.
{"series": "On oxides, SF₄ hands one F to a metal atom, while the rest of it bonds to an O atom", "what_changes": "the surface", "about": "These values are gathered from the members' own records, and the series may have further members that aren't given here. A pair of members is compared in the methods that have both. The methods disagree on it if two put it in opposite orders, each by more than any stated margin, and it's otherwise too close to tell if one is within that margin. Signs are counted likewise. A percentage is null where the mean size is within the margin. Agreement between methods doesn't show that they're right.", "quantities": [{"quantity": "the barrier from the lowest earlier minimum on the surface to the saddle, in eV", "methods_and_checks": ["A model of a step in thermal atomic layer etching. Materials and reagents are varied systematically, so this pair needn't be a known or workable etch. A star marks what is bound to the surface. Each gas is the one written molecule, though some would condense or form dimers, as those of Al and Ga do strongly. Plane-wave PAW DFT on slabs in the DFT code, with no zero-point terms. A learned potential proposed the structures, r²SCAN+rVV10 converged them, and any other method is a single point on those. This sort of step hasn't been checked against measurements on surfaces. RPBE has no dispersion term, so can put a state that dispersion binds, as it does a large adsorbed molecule, far too high. The methods' agreement is therefore also counted without it. A search with twice the effort and another seed led DFT to a highest saddle or a product over 0.1 eV lower in 8 of 28 repeated cases (by up to 1.19 eV), and to another sort of outcome in 3. On bare oxides alone, it found a lower one in 4 of 7. Products in which the halogen has also taken the site of one of the surface's O weren't sought, so the series leave out the few that turned up. "], "members": [{"member": "amorphous SiO₂ with 1.4 free OH per nm²", "note": "O* + SF₄ → O–SF₃* + F*. S goes to a bridging O of the same Si atom. The reacting Si is in a strained three-membered ring, so it's probably more reactive than most of a silica surface. It's on the prepared surface, which can rebuild to a lower form. Its own record lists a doubt.", "r²SCAN+rVV10": 0.52, "HSE06-D3(BJ)": 0.69, "rev-vdW-DF2": 0.61, "RPBE": 1.18, "ωB97M-V": 0.56}, {"member": "bare CoO(100)", "note": "O* + SF₄ → O–SF₃* + F*. S goes to a bridging O of the same Co atom. The S–O bond forms before the path's start. A rough scan in DFT found no higher saddle on the way into that adduct. No path was converged up to one of its minima, so a higher saddle may lie there. HSE06-D3(BJ) is less sure here. Its own record lists a doubt.", "r²SCAN+rVV10": 1.3, "HSE06-D3(BJ)": 1.44, "rev-vdW-DF2": 1.15, "RPBE": 1.1}, {"member": "bare CuO(111)", "note": "O* + SF₄ → O–SF₃* + F*. S goes to a bridging O of the same Cu atom. A path with no barrier was found."}, {"member": "bare Cu₂O(111)", "note": "O* + SF₄ → O–SF₃* + F*. S goes to a bridging O that isn't bonded to that Cu atom. No saddle was found on its path, and the barrier is unknown."}, {"member": "bare MgO(100)", "note": "O* + SF₄ → O–SF₃* + F*. S goes to a bridging O of the same Mg atom. The S–O bond forms before the path's start. A rough scan in DFT found no higher saddle on the way into that adduct.", "r²SCAN+rVV10": 0.59, "HSE06-D3(BJ)": 0.57, "rev-vdW-DF2": 0.62, "RPBE": 0.53, "ωB97M-V": 0.51}, {"member": "bare NiO(100)", "note": "O* + SF₄ → O–SF₃* + F*. S goes to a bridging O of the same Ni atom. A learned potential found a saddle 0.4 eV lower, which doesn't lead to the named product. The S–O bond forms before the path's start. A rough scan in DFT found no higher saddle on the way into that adduct. HSE06-D3(BJ) is less sure here. Its own record lists a doubt.", "r²SCAN+rVV10": 0.55, "HSE06-D3(BJ)": 0.61, "rev-vdW-DF2": 0.4, "RPBE": 0.39, "ωB97M-V": 0.61}, {"member": "bare amorphous Al₂O₃", "note": "O* + SF₄ → O–SF₃* + F*. S goes to a bridging O of the same Al atom. A path with no barrier was found."}, {"member": "bare amorphous HfO₂", "note": "O* + SF₄ → O–SF₃* + F*. S goes to a bridging O that isn't bonded to that Hf atom. A path with no barrier was found."}, {"member": "bare anatase TiO₂(101)", "note": "O* + SF₄ → O–SF₃* + F*. S goes to a bridging O that isn't bonded to that Ti atom. A path with no barrier was found."}, {"member": "bare bixbyite In₂O₃(111)", "note": "O* + SF₄ → O–SF₃* + F*. S goes to a bridging O of the same In atom. Another pose relaxed to a reacted state, so there may be an easier way. The S–O bond forms before the path's start. A rough scan in DFT found no higher saddle on the way into that adduct. The ligand lands beside the reacting atom. Its own record lists a doubt. ", "r²SCAN+rVV10": 0.1, "HSE06-D3(BJ)": 0.17, "rev-vdW-DF2": 0.16, "RPBE": 0.24, "ωB97M-V": 0.12}, {"member": "bare bixbyite Sc₂O₃(111)", "note": "O* + SF₄ → O–SF₃* + F*. S goes to a bridging O of the same Sc atom. Another pose relaxed to a reacted state, so there may be an easier way. The S–O bond forms before the path's start. Any barrier on the way into that adduct is unknown. The ligand lands beside the reacting atom. Its own record lists a doubt.", "r²SCAN+rVV10": 0.04, "HSE06-D3(BJ)": 0.04, "rev-vdW-DF2": 0.05, "RPBE": 0.03, "ωB97M-V": 0.01}, {"member": "bare bixbyite Y₂O₃(111)", "note": "O* + SF₄ → O–SF₃* + F*. S goes to a bridging O of the same Y atom. No saddle was found on its path, and the barrier is unknown."}, {"member": "bare hexagonal La₂O₃(0001)", "note": "O* + SF₄ → O–SF₃* + F*. S goes to a bridging O of the same La atom. The S–O bond forms before the path's start. Any barrier on the way into that adduct is unknown.", "r²SCAN+rVV10": 0.01, "HSE06-D3(BJ)": 0.0, "rev-vdW-DF2": 0.01, "RPBE": 0.01, "ωB97M-V": 0.01}, {"member": "bare monoclinic HfO₂(-111)", "note": "O* + SF₄ → O–SF₃* + F*. S goes to a bridging O of the same Hf atom. A path with no barrier was found."}, {"member": "bare monoclinic WO₃(001)", "note": "No reliable value was found."}, {"member": "bare monoclinic ZrO₂(-111)", "note": "O* + SF₄ → O–SF₃* + F*. S goes to a bridging O of the same Zr atom. A path with no barrier was found."}, {"member": "bare rutile SnO₂(110)", "note": "O* + SF₄ → O–SF₃* + F*. S goes to a bridging O that isn't bonded to that Sn atom. A path with no barrier was found."}, {"member": "bare rutile TiO₂(110)", "note": "O* + SF₄ → O–SF₃* + F*. S goes to a bridging O that isn't bonded to that Ti atom. A path with no barrier was found."}, {"member": "bare wurtzite ZnO(10-10)", "note": "O* + SF₄ → O–SF₃* + F*. S goes to a bridging O that isn't bonded to that Zn atom. The S–O bond forms before the path's start. DFT relaxed the hovering gas straight into that adduct.", "r²SCAN+rVV10": 0.07, "HSE06-D3(BJ)": 0.03, "rev-vdW-DF2": 0.08, "RPBE": 0.04, "ωB97M-V": -0.05}, {"member": "bare α-Al₂O₃(0001)", "note": "O* + SF₄ → O–SF₃* + F*. S goes to a bridging O that isn't bonded to that Al atom. No saddle was found on its path, and the barrier is unknown."}, {"member": "bare α-MoO₃(010)", "note": "O* + SF₄ → O–SF₃* + F*. S goes to a terminal O of the same Mo atom. HSE06-D3(BJ) is less sure here. Its own record lists a doubt.", "r²SCAN+rVV10": 0.69, "HSE06-D3(BJ)": 0.96, "rev-vdW-DF2": 0.67, "RPBE": 1.04, "ωB97M-V": 0.97}, {"member": "bare β-Ga₂O₃(010)", "note": "O* + SF₄ → O–SF₃* + F*. S goes to a bridging O that isn't bonded to that Ga atom. It's on the prepared surface, which can rebuild to a lower form. A path with no barrier was found."}], "agreement": {"margin": 0.03, "all methods but RPBE": {"on_each_member's_sign": {"agree": 6, "disagree": 1, "too_close_to_tell": 2}, "on_each_pair's_order": {"agree": 29, "disagree": 4, "too_close_to_tell": 3}}, "all methods": {"on_each_member's_sign": {"agree": 6, "disagree": 1, "too_close_to_tell": 2}, "on_each_pair's_order": {"agree": 27, "disagree": 6, "too_close_to_tell": 3}}, "HSE06-D3(BJ) against r²SCAN+rVV10": {"on_each_member's_sign": {"agree": 7, "disagree": 0, "too_close_to_tell": 2}, "on_each_pair's_order": {"agree": 29, "disagree": 2, "too_close_to_tell": 5}, "mean_difference": 0.0711, "mean_absolute_difference_as_percent_of_the_mean_size": 20.2, "mean_absolute_difference_in_changes_between_members_as_percent_of_their_mean_size": 25.3}, "rev-vdW-DF2 against r²SCAN+rVV10": {"on_each_member's_sign": {"agree": 8, "disagree": 0, "too_close_to_tell": 1}, "on_each_pair's_order": {"agree": 31, "disagree": 0, "too_close_to_tell": 5}, "mean_difference": -0.0133, "mean_absolute_difference_as_percent_of_the_mean_size": 13.4, "mean_absolute_difference_in_changes_between_members_as_percent_of_their_mean_size": 19.8}, "ωB97M-V against r²SCAN+rVV10": {"on_each_member's_sign": {"agree": 5, "disagree": 1, "too_close_to_tell": 2}, "on_each_pair's_order": {"agree": 21, "disagree": 3, "too_close_to_tell": 4}, "mean_difference": 0.0213, "mean_absolute_difference_as_percent_of_the_mean_size": 24.5, "mean_absolute_difference_in_changes_between_members_as_percent_of_their_mean_size": 39.8}, "RPBE against r²SCAN+rVV10": {"on_each_member's_sign": {"agree": 7, "disagree": 0, "too_close_to_tell": 2}, "on_each_pair's_order": {"agree": 28, "disagree": 3, "too_close_to_tell": 5}, "mean_difference": 0.0767, "mean_absolute_difference_as_percent_of_the_mean_size": 41.6, "mean_absolute_difference_in_changes_between_members_as_percent_of_their_mean_size": 62.8}}}, {"quantity": "the largest rise on the whole way from the reactants to the products, any desorption included, in eV", "methods_and_checks": ["A model of a step in thermal atomic layer etching. Materials and reagents are varied systematically, so this pair needn't be a known or workable etch. A star marks what is bound to the surface. Each gas is the one written molecule, though some would condense or form dimers, as those of Al and Ga do strongly. Plane-wave PAW DFT on slabs in the DFT code, with no zero-point terms. A learned potential proposed the structures, r²SCAN+rVV10 converged them, and any other method is a single point on those. This sort of step hasn't been checked against measurements on surfaces. RPBE has no dispersion term, so can put a state that dispersion binds, as it does a large adsorbed molecule, far too high. The methods' agreement is therefore also counted without it. A search with twice the effort and another seed led DFT to a highest saddle or a product over 0.1 eV lower in 8 of 28 repeated cases (by up to 1.19 eV), and to another sort of outcome in 3. On bare oxides alone, it found a lower one in 4 of 7. Products in which the halogen has also taken the site of one of the surface's O weren't sought, so the series leave out the few that turned up. "], "members": [{"member": "amorphous SiO₂ with 1.4 free OH per nm²", "note": "O* + SF₄ → O–SF₃* + F*. S goes to a bridging O of the same Si atom. The reacting Si is in a strained three-membered ring, so it's probably more reactive than most of a silica surface. It's on the prepared surface, which can rebuild to a lower form. Its own record lists a doubt.", "r²SCAN+rVV10": 0.52, "HSE06-D3(BJ)": 0.69, "rev-vdW-DF2": 0.61, "RPBE": 1.35, "ωB97M-V": 0.56}, {"member": "bare CoO(100)", "note": "O* + SF₄ → O–SF₃* + F*. S goes to a bridging O of the same Co atom. The S–O bond forms before the path's start. A rough scan in DFT found no higher saddle on the way into that adduct. No path was converged up to one of its minima, so a higher saddle may lie there. HSE06-D3(BJ) is less sure here. Its own record lists a doubt.", "r²SCAN+rVV10": 1.3, "HSE06-D3(BJ)": 1.44, "rev-vdW-DF2": 1.15, "RPBE": 1.1}, {"member": "bare CuO(111)", "note": "O* + SF₄ → O–SF₃* + F*. S goes to a bridging O of the same Cu atom. No saddle was found on its path. Its own record lists a doubt.", "r²SCAN+rVV10": 0.0}, {"member": "bare Cu₂O(111)", "note": "O* + SF₄ → O–SF₃* + F*. S goes to a bridging O that isn't bonded to that Cu atom. No saddle was found on its path, and the barrier is unknown."}, {"member": "bare MgO(100)", "note": "O* + SF₄ → O–SF₃* + F*. S goes to a bridging O of the same Mg atom. The S–O bond forms before the path's start. A rough scan in DFT found no higher saddle on the way into that adduct.", "r²SCAN+rVV10": 0.59, "HSE06-D3(BJ)": 0.57, "rev-vdW-DF2": 0.62, "RPBE": 0.53, "ωB97M-V": 0.51}, {"member": "bare NiO(100)", "note": "O* + SF₄ → O–SF₃* + F*. S goes to a bridging O of the same Ni atom. A learned potential found a saddle 0.4 eV lower, which doesn't lead to the named product. The S–O bond forms before the path's start. A rough scan in DFT found no higher saddle on the way into that adduct. HSE06-D3(BJ) is less sure here. Its own record lists a doubt.", "r²SCAN+rVV10": 0.55, "HSE06-D3(BJ)": 0.61, "rev-vdW-DF2": 0.4, "RPBE": 0.6, "ωB97M-V": 0.61}, {"member": "bare amorphous Al₂O₃", "note": "O* + SF₄ → O–SF₃* + F*. S goes to a bridging O of the same Al atom. A path with no barrier was found. The rise from the adsorbed complex is unknown."}, {"member": "bare amorphous HfO₂", "note": "O* + SF₄ → O–SF₃* + F*. S goes to a bridging O that isn't bonded to that Hf atom. No saddle was found on its path. Its own record lists a doubt.", "r²SCAN+rVV10": 0.0}, {"member": "bare anatase TiO₂(101)", "note": "O* + SF₄ → O–SF₃* + F*. S goes to a bridging O that isn't bonded to that Ti atom. A path with no barrier was found. The rise from the adsorbed complex is unknown."}, {"member": "bare bixbyite In₂O₃(111)", "note": "O* + SF₄ → O–SF₃* + F*. S goes to a bridging O of the same In atom. Another pose relaxed to a reacted state, so there may be an easier way. The S–O bond forms before the path's start. A rough scan in DFT found no higher saddle on the way into that adduct. The ligand lands beside the reacting atom. Its own record lists a doubt. ", "r²SCAN+rVV10": 0.1, "HSE06-D3(BJ)": 0.17, "rev-vdW-DF2": 0.16, "RPBE": 0.29, "ωB97M-V": 0.12}, {"member": "bare bixbyite Sc₂O₃(111)", "note": "O* + SF₄ → O–SF₃* + F*. S goes to a bridging O of the same Sc atom. Another pose relaxed to a reacted state, so there may be an easier way. The S–O bond forms before the path's start. Any barrier on the way into that adduct is unknown. The ligand lands beside the reacting atom. Its own record lists a doubt.", "r²SCAN+rVV10": 0.04, "HSE06-D3(BJ)": 0.04, "rev-vdW-DF2": 0.05, "RPBE": 0.03, "ωB97M-V": 0.01}, {"member": "bare bixbyite Y₂O₃(111)", "note": "O* + SF₄ → O–SF₃* + F*. S goes to a bridging O of the same Y atom. No saddle was found on its path, and the barrier is unknown."}, {"member": "bare hexagonal La₂O₃(0001)", "note": "O* + SF₄ → O–SF₃* + F*. S goes to a bridging O of the same La atom. The S–O bond forms before the path's start. Any barrier on the way into that adduct is unknown.", "r²SCAN+rVV10": 0.01, "HSE06-D3(BJ)": 0.0, "rev-vdW-DF2": 0.01, "RPBE": 0.01, "ωB97M-V": 0.01}, {"member": "bare monoclinic HfO₂(-111)", "note": "No reliable value was found."}, {"member": "bare monoclinic WO₃(001)", "note": "No reliable value was found."}, {"member": "bare monoclinic ZrO₂(-111)", "note": "O* + SF₄ → O–SF₃* + F*. S goes to a bridging O of the same Zr atom. A path with no barrier was found. The rise from the adsorbed complex is unknown."}, {"member": "bare rutile SnO₂(110)", "note": "O* + SF₄ → O–SF₃* + F*. S goes to a bridging O that isn't bonded to that Sn atom. No saddle was found on its path. Its own record lists a doubt.", "r²SCAN+rVV10": 0.0}, {"member": "bare rutile TiO₂(110)", "note": "O* + SF₄ → O–SF₃* + F*. S goes to a bridging O that isn't bonded to that Ti atom. A path with no barrier was found. The rise from the adsorbed complex is unknown."}, {"member": "bare wurtzite ZnO(10-10)", "note": "O* + SF₄ → O–SF₃* + F*. S goes to a bridging O that isn't bonded to that Zn atom. The S–O bond forms before the path's start. DFT relaxed the hovering gas straight into that adduct.", "r²SCAN+rVV10": 0.07, "HSE06-D3(BJ)": 0.03, "rev-vdW-DF2": 0.08, "RPBE": 0.04, "ωB97M-V": 0.0}, {"member": "bare α-Al₂O₃(0001)", "note": "O* + SF₄ → O–SF₃* + F*. S goes to a bridging O that isn't bonded to that Al atom. No saddle was found on its path, and the barrier is unknown."}, {"member": "bare α-MoO₃(010)", "note": "O* + SF₄ → O–SF₃* + F*. S goes to a terminal O of the same Mo atom. HSE06-D3(BJ) is less sure here. Its own record lists a doubt.", "r²SCAN+rVV10": 0.69, "HSE06-D3(BJ)": 0.96, "rev-vdW-DF2": 0.67, "RPBE": 1.36, "ωB97M-V": 0.97}, {"member": "bare β-Ga₂O₃(010)", "note": "O* + SF₄ → O–SF₃* + F*. S goes to a bridging O that isn't bonded to that Ga atom. It's on the prepared surface, which can rebuild to a lower form. No saddle was found on its path. Its own record lists a doubt.", "r²SCAN+rVV10": 0.0}], "agreement": {"margin": 0.03, "all methods but RPBE": {"on_each_member's_sign": {"agree": 6, "disagree": 0, "too_close_to_tell": 3}, "on_each_pair's_order": {"agree": 29, "disagree": 3, "too_close_to_tell": 4}}, "all methods": {"on_each_member's_sign": {"agree": 6, "disagree": 0, "too_close_to_tell": 3}, "on_each_pair's_order": {"agree": 26, "disagree": 5, "too_close_to_tell": 5}}, "HSE06-D3(BJ) against r²SCAN+rVV10": {"on_each_member's_sign": {"agree": 7, "disagree": 0, "too_close_to_tell": 2}, "on_each_pair's_order": {"agree": 29, "disagree": 2, "too_close_to_tell": 5}, "mean_difference": 0.0711, "mean_absolute_difference_as_percent_of_the_mean_size": 20.2, "mean_absolute_difference_in_changes_between_members_as_percent_of_their_mean_size": 25.3}, "rev-vdW-DF2 against r²SCAN+rVV10": {"on_each_member's_sign": {"agree": 8, "disagree": 0, "too_close_to_tell": 1}, "on_each_pair's_order": {"agree": 31, "disagree": 0, "too_close_to_tell": 5}, "mean_difference": -0.0133, "mean_absolute_difference_as_percent_of_the_mean_size": 13.4, "mean_absolute_difference_in_changes_between_members_as_percent_of_their_mean_size": 19.8}, "ωB97M-V against r²SCAN+rVV10": {"on_each_member's_sign": {"agree": 5, "disagree": 0, "too_close_to_tell": 3}, "on_each_pair's_order": {"agree": 21, "disagree": 2, "too_close_to_tell": 5}, "mean_difference": 0.0275, "mean_absolute_difference_as_percent_of_the_mean_size": 22.6, "mean_absolute_difference_in_changes_between_members_as_percent_of_their_mean_size": 36.3}, "RPBE against r²SCAN+rVV10": {"on_each_member's_sign": {"agree": 7, "disagree": 0, "too_close_to_tell": 2}, "on_each_pair's_order": {"agree": 26, "disagree": 4, "too_close_to_tell": 6}, "mean_difference": 0.16, "mean_absolute_difference_as_percent_of_the_mean_size": 52.7, "mean_absolute_difference_in_changes_between_members_as_percent_of_their_mean_size": 79.2}}}, {"quantity": "the saddle's energy from the gas, in eV", "methods_and_checks": ["A model of a step in thermal atomic layer etching. Materials and reagents are varied systematically, so this pair needn't be a known or workable etch. A star marks what is bound to the surface. Each gas is the one written molecule, though some would condense or form dimers, as those of Al and Ga do strongly. Plane-wave PAW DFT on slabs in the DFT code, with no zero-point terms. A learned potential proposed the structures, r²SCAN+rVV10 converged them, and any other method is a single point on those. This sort of step hasn't been checked against measurements on surfaces. RPBE has no dispersion term, so can put a state that dispersion binds, as it does a large adsorbed molecule, far too high. The methods' agreement is therefore also counted without it. A search with twice the effort and another seed led DFT to a highest saddle or a product over 0.1 eV lower in 8 of 28 repeated cases (by up to 1.19 eV), and to another sort of outcome in 3. On bare oxides alone, it found a lower one in 4 of 7. Products in which the halogen has also taken the site of one of the surface's O weren't sought, so the series leave out the few that turned up. "], "members": [{"member": "amorphous SiO₂ with 1.4 free OH per nm²", "note": "O* + SF₄ → O–SF₃* + F*. S goes to a bridging O of the same Si atom. The reacting Si is in a strained three-membered ring, so it's probably more reactive than most of a silica surface. It's on the prepared surface, which can rebuild to a lower form. Its own record lists a doubt.", "r²SCAN+rVV10": -0.02, "HSE06-D3(BJ)": 0.24, "rev-vdW-DF2": 0.18, "RPBE": 1.35, "ωB97M-V": 0.08}, {"member": "bare CoO(100)", "note": "O* + SF₄ → O–SF₃* + F*. S goes to a bridging O of the same Co atom. The S–O bond forms before the path's start. A rough scan in DFT found no higher saddle on the way into that adduct. No path was converged up to one of its minima, so a higher saddle may lie there. HSE06-D3(BJ) is less sure here. Its own record lists a doubt.", "r²SCAN+rVV10": -0.89, "HSE06-D3(BJ)": -0.43, "rev-vdW-DF2": -0.82, "RPBE": 0.2}, {"member": "bare CuO(111)", "note": "O* + SF₄ → O–SF₃* + F*. S goes to a bridging O of the same Cu atom. A path with no barrier was found."}, {"member": "bare Cu₂O(111)", "note": "O* + SF₄ → O–SF₃* + F*. S goes to a bridging O that isn't bonded to that Cu atom. No saddle was found on its path, and the barrier is unknown."}, {"member": "bare MgO(100)", "note": "O* + SF₄ → O–SF₃* + F*. S goes to a bridging O of the same Mg atom. The S–O bond forms before the path's start. A rough scan in DFT found no higher saddle on the way into that adduct.", "r²SCAN+rVV10": -0.86, "HSE06-D3(BJ)": -0.77, "rev-vdW-DF2": -0.6, "RPBE": 0.16, "ωB97M-V": -0.67}, {"member": "bare NiO(100)", "note": "O* + SF₄ → O–SF₃* + F*. S goes to a bridging O of the same Ni atom. A learned potential found a saddle 0.4 eV lower, which doesn't lead to the named product. The S–O bond forms before the path's start. A rough scan in DFT found no higher saddle on the way into that adduct. HSE06-D3(BJ) is less sure here. Its own record lists a doubt.", "r²SCAN+rVV10": -0.62, "HSE06-D3(BJ)": -0.23, "rev-vdW-DF2": -0.4, "RPBE": 0.6, "ωB97M-V": -0.28}, {"member": "bare amorphous Al₂O₃", "note": "O* + SF₄ → O–SF₃* + F*. S goes to a bridging O of the same Al atom. A path with no barrier was found."}, {"member": "bare amorphous HfO₂", "note": "O* + SF₄ → O–SF₃* + F*. S goes to a bridging O that isn't bonded to that Hf atom. A path with no barrier was found."}, {"member": "bare anatase TiO₂(101)", "note": "O* + SF₄ → O–SF₃* + F*. S goes to a bridging O that isn't bonded to that Ti atom. A path with no barrier was found."}, {"member": "bare bixbyite In₂O₃(111)", "note": "O* + SF₄ → O–SF₃* + F*. S goes to a bridging O of the same In atom. Another pose relaxed to a reacted state, so there may be an easier way. The S–O bond forms before the path's start. A rough scan in DFT found no higher saddle on the way into that adduct. The ligand lands beside the reacting atom. Its own record lists a doubt. ", "r²SCAN+rVV10": -0.95, "HSE06-D3(BJ)": -0.66, "rev-vdW-DF2": -0.62, "RPBE": 0.29, "ωB97M-V": -0.74}, {"member": "bare bixbyite Sc₂O₃(111)", "note": "O* + SF₄ → O–SF₃* + F*. S goes to a bridging O of the same Sc atom. Another pose relaxed to a reacted state, so there may be an easier way. The S–O bond forms before the path's start. Any barrier on the way into that adduct is unknown. The ligand lands beside the reacting atom. Its own record lists a doubt.", "r²SCAN+rVV10": -1.1, "HSE06-D3(BJ)": -0.95, "rev-vdW-DF2": -0.88, "RPBE": 0.05, "ωB97M-V": -0.87}, {"member": "bare bixbyite Y₂O₃(111)", "note": "O* + SF₄ → O–SF₃* + F*. S goes to a bridging O of the same Y atom. No saddle was found on its path, and the barrier is unknown."}, {"member": "bare hexagonal La₂O₃(0001)", "note": "O* + SF₄ → O–SF₃* + F*. S goes to a bridging O of the same La atom. The S–O bond forms before the path's start. Any barrier on the way into that adduct is unknown.", "r²SCAN+rVV10": -1.48, "HSE06-D3(BJ)": -1.44, "rev-vdW-DF2": -1.28, "RPBE": -0.38, "ωB97M-V": -1.28}, {"member": "bare monoclinic HfO₂(-111)", "note": "O* + SF₄ → O–SF₃* + F*. S goes to a bridging O of the same Hf atom. A path with no barrier was found."}, {"member": "bare monoclinic WO₃(001)", "note": "No reliable value was found."}, {"member": "bare monoclinic ZrO₂(-111)", "note": "O* + SF₄ → O–SF₃* + F*. S goes to a bridging O of the same Zr atom. A path with no barrier was found."}, {"member": "bare rutile SnO₂(110)", "note": "O* + SF₄ → O–SF₃* + F*. S goes to a bridging O that isn't bonded to that Sn atom. A path with no barrier was found."}, {"member": "bare rutile TiO₂(110)", "note": "O* + SF₄ → O–SF₃* + F*. S goes to a bridging O that isn't bonded to that Ti atom. A path with no barrier was found."}, {"member": "bare wurtzite ZnO(10-10)", "note": "O* + SF₄ → O–SF₃* + F*. S goes to a bridging O that isn't bonded to that Zn atom. The S–O bond forms before the path's start. DFT relaxed the hovering gas straight into that adduct.", "r²SCAN+rVV10": -1.42, "HSE06-D3(BJ)": -1.24, "rev-vdW-DF2": -1.19, "RPBE": -0.42, "ωB97M-V": -1.35}, {"member": "bare α-Al₂O₃(0001)", "note": "O* + SF₄ → O–SF₃* + F*. S goes to a bridging O that isn't bonded to that Al atom. No saddle was found on its path, and the barrier is unknown."}, {"member": "bare α-MoO₃(010)", "note": "O* + SF₄ → O–SF₃* + F*. S goes to a terminal O of the same Mo atom. HSE06-D3(BJ) is less sure here. Its own record lists a doubt.", "r²SCAN+rVV10": 0.31, "HSE06-D3(BJ)": 0.7, "rev-vdW-DF2": 0.44, "RPBE": 1.36, "ωB97M-V": 0.62}, {"member": "bare β-Ga₂O₃(010)", "note": "O* + SF₄ → O–SF₃* + F*. S goes to a bridging O that isn't bonded to that Ga atom. It's on the prepared surface, which can rebuild to a lower form. A path with no barrier was found."}], "agreement": {"margin": 0.03, "all methods but RPBE": {"on_each_member's_sign": {"agree": 8, "disagree": 0, "too_close_to_tell": 1}, "on_each_pair's_order": {"agree": 32, "disagree": 4}}, "all methods": {"on_each_member's_sign": {"agree": 3, "disagree": 5, "too_close_to_tell": 1}, "on_each_pair's_order": {"agree": 31, "disagree": 4, "too_close_to_tell": 1}}, "HSE06-D3(BJ) against r²SCAN+rVV10": {"on_each_member's_sign": {"agree": 8, "disagree": 0, "too_close_to_tell": 1}, "on_each_pair's_order": {"agree": 34, "disagree": 1, "too_close_to_tell": 1}, "mean_difference": 0.25, "mean_absolute_difference_as_percent_of_the_mean_size": 29.4, "mean_absolute_difference_in_changes_between_members_as_percent_of_their_mean_size": 25.5}, "rev-vdW-DF2 against r²SCAN+rVV10": {"on_each_member's_sign": {"agree": 8, "disagree": 0, "too_close_to_tell": 1}, "on_each_pair's_order": {"agree": 33, "disagree": 1, "too_close_to_tell": 2}, "mean_difference": 0.207, "mean_absolute_difference_as_percent_of_the_mean_size": 24.3, "mean_absolute_difference_in_changes_between_members_as_percent_of_their_mean_size": 12.2}, "ωB97M-V against r²SCAN+rVV10": {"on_each_member's_sign": {"agree": 7, "disagree": 0, "too_close_to_tell": 1}, "on_each_pair's_order": {"agree": 27, "disagree": 1}, "mean_difference": 0.206, "mean_absolute_difference_as_percent_of_the_mean_size": 24.4, "mean_absolute_difference_in_changes_between_members_as_percent_of_their_mean_size": 14.6}, "RPBE against r²SCAN+rVV10": {"on_each_member's_sign": {"agree": 3, "disagree": 5, "too_close_to_tell": 1}, "on_each_pair's_order": {"agree": 31, "disagree": 3, "too_close_to_tell": 2}, "mean_difference": 1.14, "mean_absolute_difference_as_percent_of_the_mean_size": 133.9, "mean_absolute_difference_in_changes_between_members_as_percent_of_their_mean_size": 20.5}}}, {"quantity": "the adsorption energy, in eV", "methods_and_checks": ["A model of a step in thermal atomic layer etching. Materials and reagents are varied systematically, so this pair needn't be a known or workable etch. A star marks what is bound to the surface. Each gas is the one written molecule, though some would condense or form dimers, as those of Al and Ga do strongly. Plane-wave PAW DFT on slabs in the DFT code, with no zero-point terms. A learned potential proposed the structures, r²SCAN+rVV10 converged them, and any other method is a single point on those. This sort of step hasn't been checked against measurements on surfaces. RPBE has no dispersion term, so can put a state that dispersion binds, as it does a large adsorbed molecule, far too high. The methods' agreement is therefore also counted without it. A search with twice the effort and another seed led DFT to a highest saddle or a product over 0.1 eV lower in 8 of 28 repeated cases (by up to 1.19 eV), and to another sort of outcome in 3. On bare oxides alone, it found a lower one in 4 of 7. Products in which the halogen has also taken the site of one of the surface's O weren't sought, so the series leave out the few that turned up. "], "members": [{"member": "amorphous SiO₂ with 1.4 free OH per nm²", "note": "O* + SF₄ → O–SF₃* + F*. The reacting Si is in a strained three-membered ring, so it's probably more reactive than most of a silica surface. It's on the prepared surface, which can rebuild to a lower form. Its own record lists a doubt.", "r²SCAN+rVV10": -0.54, "HSE06-D3(BJ)": -0.45, "rev-vdW-DF2": -0.43, "RPBE": 0.18, "ωB97M-V": -0.49}, {"member": "bare CoO(100)", "note": "O* + SF₄ → O–SF₃* + F*. The gas is bound as an adduct, by its S to the surface's O. It has pulled an O from its site. HSE06-D3(BJ) is less sure here. Its own record lists a doubt.", "r²SCAN+rVV10": -2.19, "HSE06-D3(BJ)": -1.87, "rev-vdW-DF2": -1.97, "RPBE": -0.9}, {"member": "bare MgO(100)", "note": "O* + SF₄ → O–SF₃* + F*. The gas is bound as an adduct, by its S to the surface's O.", "r²SCAN+rVV10": -1.45, "HSE06-D3(BJ)": -1.34, "rev-vdW-DF2": -1.22, "RPBE": -0.37, "ωB97M-V": -1.18}, {"member": "bare NiO(100)", "note": "O* + SF₄ → O–SF₃* + F*. The gas is bound as an adduct, by its S to the surface's O. HSE06-D3(BJ) is less sure here. Its own record lists a doubt.", "r²SCAN+rVV10": -1.16, "HSE06-D3(BJ)": -0.84, "rev-vdW-DF2": -0.81, "RPBE": 0.2, "ωB97M-V": -0.88}, {"member": "bare amorphous Al₂O₃", "note": "O* + SF₄ → O–SF₃* + F*. A ligand has all but passed to the surface. Its own record lists a doubt.", "r²SCAN+rVV10": -1.25, "HSE06-D3(BJ)": -1.08, "rev-vdW-DF2": -1.09, "RPBE": -0.21, "ωB97M-V": -1.15}, {"member": "bare anatase TiO₂(101)", "note": "O* + SF₄ → O–SF₃* + F*. A ligand has all but passed to the surface. Its own record lists a doubt.", "r²SCAN+rVV10": -1.11, "HSE06-D3(BJ)": -0.95, "rev-vdW-DF2": -0.9, "RPBE": 0.03, "ωB97M-V": -1.02}, {"member": "bare bixbyite In₂O₃(111)", "note": "O* + SF₄ → O–SF₃* + F*. The gas is bound as an adduct, by its S to the surface's O. A ligand has all but passed to the surface. The ligand lands beside the reacting atom. Its own record lists a doubt.", "r²SCAN+rVV10": -1.06, "HSE06-D3(BJ)": -0.83, "rev-vdW-DF2": -0.78, "RPBE": 0.05, "ωB97M-V": -0.86}, {"member": "bare bixbyite Sc₂O₃(111)", "note": "O* + SF₄ → O–SF₃* + F*. The gas is bound as an adduct, by its S to the surface's O. The ligand lands beside the reacting atom. Its own record lists a doubt.", "r²SCAN+rVV10": -1.14, "HSE06-D3(BJ)": -0.99, "rev-vdW-DF2": -0.93, "RPBE": 0.02, "ωB97M-V": -0.88}, {"member": "bare hexagonal La₂O₃(0001)", "note": "O* + SF₄ → O–SF₃* + F*. The gas is bound as an adduct, by its S to the surface's O.", "r²SCAN+rVV10": -1.49, "HSE06-D3(BJ)": -1.45, "rev-vdW-DF2": -1.29, "RPBE": -0.39, "ωB97M-V": -1.28}, {"member": "bare monoclinic WO₃(001)", "note": "O* + SF₄ → O–SF₃* + F*. HSE06-D3(BJ) is less sure here. Its own record lists a doubt.", "r²SCAN+rVV10": -1.02, "HSE06-D3(BJ)": -0.67, "rev-vdW-DF2": -0.76, "RPBE": 0.16, "ωB97M-V": -0.94}, {"member": "bare monoclinic ZrO₂(-111)", "note": "O* + SF₄ → O–SF₃* + F*.", "r²SCAN+rVV10": -0.93, "HSE06-D3(BJ)": -0.77, "rev-vdW-DF2": -0.78, "RPBE": 0.12, "ωB97M-V": -0.83}, {"member": "bare rutile TiO₂(110)", "note": "O* + SF₄ → O–SF₃* + F*. Its own record lists a doubt.", "r²SCAN+rVV10": -0.89, "HSE06-D3(BJ)": -0.77, "rev-vdW-DF2": -0.69, "RPBE": 0.18, "ωB97M-V": -0.88}, {"member": "bare wurtzite ZnO(10-10)", "note": "O* + SF₄ → O–SF₃* + F*. The gas is bound as an adduct, by its S to the surface's O.", "r²SCAN+rVV10": -1.49, "HSE06-D3(BJ)": -1.27, "rev-vdW-DF2": -1.27, "RPBE": -0.46, "ωB97M-V": -1.3}, {"member": "bare α-MoO₃(010)", "note": "O* + SF₄ → O–SF₃* + F*. HSE06-D3(BJ) is less sure here. Its own record lists a doubt.", "r²SCAN+rVV10": -0.39, "HSE06-D3(BJ)": -0.26, "rev-vdW-DF2": -0.23, "RPBE": 0.31, "ωB97M-V": -0.35}], "agreement": {"margin": 0.03, "all methods but RPBE": {"on_each_member's_sign": {"agree": 14, "disagree": 0}, "on_each_pair's_order": {"agree": 72, "disagree": 9, "too_close_to_tell": 10}}, "all methods": {"on_each_member's_sign": {"agree": 5, "disagree": 7, "too_close_to_tell": 2}, "on_each_pair's_order": {"agree": 67, "disagree": 12, "too_close_to_tell": 12}}, "HSE06-D3(BJ) against r²SCAN+rVV10": {"on_each_member's_sign": {"agree": 14, "disagree": 0}, "on_each_pair's_order": {"agree": 82, "disagree": 4, "too_close_to_tell": 5}, "mean_difference": 0.184, "mean_absolute_difference_as_percent_of_the_mean_size": 16.0, "mean_absolute_difference_in_changes_between_members_as_percent_of_their_mean_size": 21.9}, "rev-vdW-DF2 against r²SCAN+rVV10": {"on_each_member's_sign": {"agree": 14, "disagree": 0}, "on_each_pair's_order": {"agree": 82, "disagree": 1, "too_close_to_tell": 8}, "mean_difference": 0.211, "mean_absolute_difference_as_percent_of_the_mean_size": 18.4, "mean_absolute_difference_in_changes_between_members_as_percent_of_their_mean_size": 13.7}, "ωB97M-V against r²SCAN+rVV10": {"on_each_member's_sign": {"agree": 13, "disagree": 0}, "on_each_pair's_order": {"agree": 63, "disagree": 5, "too_close_to_tell": 10}, "mean_difference": 0.145, "mean_absolute_difference_as_percent_of_the_mean_size": 13.5, "mean_absolute_difference_in_changes_between_members_as_percent_of_their_mean_size": 28.9}, "RPBE against r²SCAN+rVV10": {"on_each_member's_sign": {"agree": 5, "disagree": 7, "too_close_to_tell": 2}, "on_each_pair's_order": {"agree": 75, "disagree": 5, "too_close_to_tell": 11}, "mean_difference": 1.07, "mean_absolute_difference_as_percent_of_the_mean_size": 93.3, "mean_absolute_difference_in_changes_between_members_as_percent_of_their_mean_size": 39.7}}}, {"quantity": "the reaction energy, in eV", "methods_and_checks": ["A model of a step in thermal atomic layer etching. Materials and reagents are varied systematically, so this pair needn't be a known or workable etch. A star marks what is bound to the surface. Each gas is the one written molecule, though some would condense or form dimers, as those of Al and Ga do strongly. Plane-wave PAW DFT on slabs in the DFT code, with no zero-point terms. A learned potential proposed the structures, r²SCAN+rVV10 converged them, and any other method is a single point on those. This sort of step hasn't been checked against measurements on surfaces. RPBE has no dispersion term, so can put a state that dispersion binds, as it does a large adsorbed molecule, far too high. The methods' agreement is therefore also counted without it. A search with twice the effort and another seed led DFT to a highest saddle or a product over 0.1 eV lower in 8 of 28 repeated cases (by up to 1.19 eV), and to another sort of outcome in 3. On bare oxides alone, it found a lower one in 4 of 7. Products in which the halogen has also taken the site of one of the surface's O weren't sought, so the series leave out the few that turned up. "], "members": [{"member": "amorphous SiO₂ with 1.4 free OH per nm²", "note": "O* + SF₄ → O–SF₃* + F*. The reacting Si is in a strained three-membered ring, so it's probably more reactive than most of a silica surface. It's on the prepared surface, which can rebuild to a lower form. It's to the product of this one path. Its own record lists a doubt.", "r²SCAN+rVV10": -1.81, "HSE06-D3(BJ)": -1.75, "rev-vdW-DF2": -1.48, "RPBE": -0.72, "ωB97M-V": -1.72}, {"member": "bare CoO(100)", "note": "O* + SF₄ → O–SF₃* + F*. In its product 2 of the slab's own bonds to O have also parted. HSE06-D3(BJ) is less sure here. It's to the lowest product that was found, and not the path's own. Its own record lists a doubt.", "r²SCAN+rVV10": -1.6, "HSE06-D3(BJ)": -1.18, "rev-vdW-DF2": -1.66, "RPBE": -0.66}, {"member": "bare CuO(111)", "note": "O* + SF₄ → O–SF₃* + F*. RPBE and rev-vdW-DF2 are less sure here. It's to the product of this one path. Its own record lists a doubt. ", "r²SCAN+rVV10": -1.35, "HSE06-D3(BJ)": -1.32, "rev-vdW-DF2": -0.71, "RPBE": -0.03}, {"member": "bare Cu₂O(111)", "note": "O* + SF₄ → O–SF₃* + F*. It's to the lowest product that was found, and not the path's own. Its own record lists a doubt.", "r²SCAN+rVV10": -1.28, "HSE06-D3(BJ)": -1.14, "rev-vdW-DF2": -0.89, "RPBE": -0.12}, {"member": "bare MgO(100)", "note": "O* + SF₄ → O–SF₃* + F*. It's to the lowest product that was found, and not the path's own.", "r²SCAN+rVV10": -1.14, "HSE06-D3(BJ)": -1.1, "rev-vdW-DF2": -0.93, "RPBE": -0.27, "ωB97M-V": -1.05}, {"member": "bare NiO(100)", "note": "O* + SF₄ → O–SF₃* + F*. HSE06-D3(BJ) is less sure here. Its own record lists a doubt.", "r²SCAN+rVV10": -0.83, "HSE06-D3(BJ)": -0.5, "rev-vdW-DF2": -0.77, "RPBE": 0.16, "ωB97M-V": -0.56}, {"member": "bare amorphous Al₂O₃", "note": "No reliable value was found."}, {"member": "bare amorphous HfO₂", "note": "O* + SF₄ → O–SF₃* + F*. It's to the lowest product that was found, and not the path's own. In that product the ligand is mainly on another metal atom than the reacting one. Its own record lists a doubt.", "r²SCAN+rVV10": -3.17, "HSE06-D3(BJ)": -3.01, "rev-vdW-DF2": -2.78, "RPBE": -1.73, "ωB97M-V": -3.14}, {"member": "bare anatase TiO₂(101)", "note": "O* + SF₄ → O–SF₃* + F*. It's to the lowest product that was found, and not the path's own. In that product the ligand is mainly on another metal atom than the reacting one. Its own record lists a doubt.", "r²SCAN+rVV10": -1.7, "HSE06-D3(BJ)": -1.47, "rev-vdW-DF2": -1.45, "RPBE": -0.65, "ωB97M-V": -1.59}, {"member": "bare bixbyite In₂O₃(111)", "note": "O* + SF₄ → O–SF₃* + F*. The ligand lands beside the reacting atom. In its lowest product a second ligand has largely left too, so its value isn't this step's."}, {"member": "bare bixbyite Sc₂O₃(111)", "note": "O* + SF₄ → O–SF₃* + F*. It's to the lowest product that was found, and not the path's own. In that product the ligand is mainly on another metal atom than the reacting one. Its own record lists a doubt.", "r²SCAN+rVV10": -2.72, "HSE06-D3(BJ)": -2.63, "rev-vdW-DF2": -2.4, "RPBE": -1.61, "ωB97M-V": -2.65}, {"member": "bare bixbyite Y₂O₃(111)", "note": "O* + SF₄ → O–SF₃* + F*. It's to the lowest product that was found, and not the path's own. In that product the ligand is mainly on another metal atom than the reacting one. Its own record lists a doubt.", "r²SCAN+rVV10": -4.05, "HSE06-D3(BJ)": -3.92, "rev-vdW-DF2": -3.71, "RPBE": -2.99, "ωB97M-V": -4.06}, {"member": "bare hexagonal La₂O₃(0001)", "note": "O* + SF₄ → O–SF₃* + F*. It's to the lowest product that was found, and not the path's own.", "r²SCAN+rVV10": -2.95, "HSE06-D3(BJ)": -3.02, "rev-vdW-DF2": -2.61, "RPBE": -1.81, "ωB97M-V": -2.82}, {"member": "bare monoclinic HfO₂(-111)", "note": "O* + SF₄ → O–SF₃* + F*. It's to the lowest product that was found, and not the path's own. In that product the ligand is mainly on another metal atom than the reacting one. Its own record lists a doubt.", "r²SCAN+rVV10": -3.08, "HSE06-D3(BJ)": -2.86, "rev-vdW-DF2": -2.61, "RPBE": -1.42, "ωB97M-V": -2.91}, {"member": "bare monoclinic WO₃(001)", "note": "No reliable value was found."}, {"member": "bare monoclinic ZrO₂(-111)", "note": "O* + SF₄ → O–SF₃* + F*. It's to the lowest product that was found, and not the path's own. In that product the ligand is mainly on another metal atom than the reacting one.", "r²SCAN+rVV10": -3.04, "HSE06-D3(BJ)": -2.97, "rev-vdW-DF2": -2.66, "RPBE": -1.55, "ωB97M-V": -3.02}, {"member": "bare rutile SnO₂(110)", "note": "O* + SF₄ → O–SF₃* + F*. It's to the product of this one path. Its own record lists a doubt.", "r²SCAN+rVV10": -2.1, "HSE06-D3(BJ)": -1.98, "rev-vdW-DF2": -1.71, "RPBE": -0.91, "ωB97M-V": -2.11}, {"member": "bare rutile TiO₂(110)", "note": "O* + SF₄ → O–SF₃* + F*. It's to the lowest product that was found, and not the path's own. In that product the ligand is mainly on another metal atom than the reacting one. Its own record lists a doubt.", "r²SCAN+rVV10": -1.78, "HSE06-D3(BJ)": -1.64, "rev-vdW-DF2": -1.52, "RPBE": -0.49, "ωB97M-V": -1.77}, {"member": "bare wurtzite ZnO(10-10)", "note": "O* + SF₄ → O–SF₃* + F*. It's to the product of this one path. ", "r²SCAN+rVV10": -1.47, "HSE06-D3(BJ)": -1.31, "rev-vdW-DF2": -1.21, "RPBE": -0.48, "ωB97M-V": -1.47}, {"member": "bare α-Al₂O₃(0001)", "note": "O* + SF₄ → O–SF₃* + F*. It's to the lowest product that was found, and not the path's own. Its own record lists a doubt.", "r²SCAN+rVV10": -2.05, "HSE06-D3(BJ)": -1.94, "rev-vdW-DF2": -1.82, "RPBE": -1.01, "ωB97M-V": -1.93}, {"member": "bare α-MoO₃(010)", "note": "O* + SF₄ → O–SF₃* + F*. HSE06-D3(BJ) is less sure here. It's to the lowest product that was found, and not the path's own. Its own record lists a doubt.", "r²SCAN+rVV10": 0.14, "HSE06-D3(BJ)": 0.27, "rev-vdW-DF2": 0.29, "RPBE": 0.98, "ωB97M-V": 0.38}, {"member": "bare β-Ga₂O₃(010)", "note": "No reliable value was found."}], "agreement": {"margin": 0.03, "all methods but RPBE": {"on_each_member's_sign": {"agree": 18, "disagree": 0}, "on_each_pair's_order": {"agree": 136, "disagree": 14, "too_close_to_tell": 3}}, "all methods": {"on_each_member's_sign": {"agree": 16, "disagree": 1, "too_close_to_tell": 1}, "on_each_pair's_order": {"agree": 132, "disagree": 18, "too_close_to_tell": 3}}, "HSE06-D3(BJ) against r²SCAN+rVV10": {"on_each_member's_sign": {"agree": 18, "disagree": 0}, "on_each_pair's_order": {"agree": 145, "disagree": 5, "too_close_to_tell": 3}, "mean_difference": 0.139, "mean_absolute_difference_as_percent_of_the_mean_size": 7.3, "mean_absolute_difference_in_changes_between_members_as_percent_of_their_mean_size": 10.5}, "rev-vdW-DF2 against r²SCAN+rVV10": {"on_each_member's_sign": {"agree": 18, "disagree": 0}, "on_each_pair's_order": {"agree": 141, "disagree": 9, "too_close_to_tell": 3}, "mean_difference": 0.297, "mean_absolute_difference_as_percent_of_the_mean_size": 15.1, "mean_absolute_difference_in_changes_between_members_as_percent_of_their_mean_size": 14.7}, "ωB97M-V against r²SCAN+rVV10": {"on_each_member's_sign": {"agree": 15, "disagree": 0}, "on_each_pair's_order": {"agree": 103, "disagree": 1, "too_close_to_tell": 1}, "mean_difference": 0.0887, "mean_absolute_difference_as_percent_of_the_mean_size": 4.3, "mean_absolute_difference_in_changes_between_members_as_percent_of_their_mean_size": 8.1}, "RPBE against r²SCAN+rVV10": {"on_each_member's_sign": {"agree": 16, "disagree": 1, "too_close_to_tell": 1}, "on_each_pair's_order": {"agree": 138, "disagree": 12, "too_close_to_tell": 3}, "mean_difference": 1.15, "mean_absolute_difference_as_percent_of_the_mean_size": 57.0, "mean_absolute_difference_in_changes_between_members_as_percent_of_their_mean_size": 21.4}}}]}